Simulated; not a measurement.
{"series": "Wet etching by NH₂O⁻, with 3 further water molecules: Si–GeH₃, with H or OH on the centre", "what_changes": "the number of OH groups on the centre", "about": "These values are gathered from the members' own records, and the series may have further members that aren't given here. A pair of members is compared in the methods that have both. The methods disagree on it if two put it in opposite orders, each by more than any stated margin, and it's otherwise too close to tell if one is within that margin. Signs are counted likewise. A percentage is null where the mean size is within the margin. Agreement between methods doesn't show that they're right.", "quantities": [{"quantity": "the free-energy barrier at 25 °C, in kJ/mol, as the largest rise from the separate reactants, their complex or an intermediate", "methods_and_checks": ["Each cluster is a free molecule, whose name gives the bond that breaks after a dash, or as atoms 1 and 2 of its SMILES, and one step's rate isn't a film's etch rate. The functionals' values are def2-TZVPD single points by PySCF 2.15.1, in SMD water unless another continuum is named, on B3LYP-D4's structures, which a learned potential proposed, and with B3LYP-D4's vibrations. Any CCSD(T) is Psi4 1.11's DLPNO, with MP2's correction to the basis limit and ωB97M-V's solvation. The separate reactants are the cluster alone, and the etchant with its waters, each at 1 mol/L but for water, which is pure. Every method's barrier is along the path whose top is the lowest found by ωB97M-V, though it may start from a minimum beside that path, and every method's highest free energy is on that same path, which needn't be the lowest by the other methods. These calculations missed their check against measurements. ωB97M-V's barriers are 13 kJ/mol (17%) off on average for molecules in water, and order 49 of 53 clearly different pairs rightly, but its differences are about as far off as the measured ones are large. Against films' etch rates it's 27 kJ/mol (30%) off for Si, Ge and their compounds, and 44 (54%) too low for metals' oxides. It orders only 24 of 35 clear pairs of films rightly, and wrongly makes nitride faster than silica in dilute HF, and Ge slower than Si in H₂O₂."], "members": [{"member": "SiH₃–GeH₃", "note": "Associative.", "ωB97M-V": 52.4, "PBE0-D3(BJ)": 57.9, "r²SCAN-D4": 48.4, "LC-ωPBE-D3(BJ)": 66.0, "CCSD(T)": 57.7, "ωB97M-V in C-PCM": 48.7}, {"member": "SiH₂(OH)–GeH₃", "note": "Associative.", "ωB97M-V": 30.6, "PBE0-D3(BJ)": 33.7, "r²SCAN-D4": 30.9, "LC-ωPBE-D3(BJ)": 30.7, "ωB97M-V in C-PCM": 37.7}, {"member": "SiH(OH)₂–GeH₃", "note": "Associative.", "ωB97M-V": 41.5, "PBE0-D3(BJ)": 45.9, "r²SCAN-D4": 40.9, "LC-ωPBE-D3(BJ)": 45.5, "ωB97M-V in C-PCM": 41.0}, {"member": "Si(OH)₃–GeH₃", "note": "Associative.", "ωB97M-V": 41.6, "PBE0-D3(BJ)": 47.3, "r²SCAN-D4": 43.0, "LC-ωPBE-D3(BJ)": 45.8, "ωB97M-V in C-PCM": 45.9}], "agreement": {"margin": 4.0, "all methods": {"on_each_member's_sign": {"agree": 4, "disagree": 0}, "on_each_pair's_order": {"agree": 3, "disagree": 0, "too_close_to_tell": 3}}, "PBE0-D3(BJ) against ωB97M-V": {"on_each_member's_sign": {"agree": 4, "disagree": 0}, "on_each_pair's_order": {"agree": 5, "disagree": 0, "too_close_to_tell": 1}, "mean_difference": 4.67, "mean_absolute_difference_as_percent_of_the_mean_size": 11.3, "mean_absolute_difference_in_changes_between_members_as_percent_of_their_mean_size": 13.6}, "r²SCAN-D4 against ωB97M-V": {"on_each_member's_sign": {"agree": 4, "disagree": 0}, "on_each_pair's_order": {"agree": 5, "disagree": 0, "too_close_to_tell": 1}, "mean_difference": -0.725, "mean_absolute_difference_as_percent_of_the_mean_size": 3.8, "mean_absolute_difference_in_changes_between_members_as_percent_of_their_mean_size": 26.1}, "LC-ωPBE-D3(BJ) against ωB97M-V": {"on_each_member's_sign": {"agree": 4, "disagree": 0}, "on_each_pair's_order": {"agree": 5, "disagree": 0, "too_close_to_tell": 1}, "mean_difference": 5.47, "mean_absolute_difference_as_percent_of_the_mean_size": 13.2, "mean_absolute_difference_in_changes_between_members_as_percent_of_their_mean_size": 62.1}, "ωB97M-V in C-PCM against ωB97M-V": {"on_each_member's_sign": {"agree": 4, "disagree": 0}, "on_each_pair's_order": {"agree": 3, "disagree": 0, "too_close_to_tell": 3}, "mean_difference": 1.8, "mean_absolute_difference_as_percent_of_the_mean_size": 9.4, "mean_absolute_difference_in_changes_between_members_as_percent_of_their_mean_size": 56.8}}}, {"quantity": "the path's highest free energy above the separate reactants at 25 °C, in kJ/mol", "methods_and_checks": ["Each cluster is a free molecule, whose name gives the bond that breaks after a dash, or as atoms 1 and 2 of its SMILES, and one step's rate isn't a film's etch rate. The functionals' values are def2-TZVPD single points by PySCF 2.15.1, in SMD water unless another continuum is named, on B3LYP-D4's structures, which a learned potential proposed, and with B3LYP-D4's vibrations. Any CCSD(T) is Psi4 1.11's DLPNO, with MP2's correction to the basis limit and ωB97M-V's solvation. The separate reactants are the cluster alone, and the etchant with its waters, each at 1 mol/L but for water, which is pure. Every method's barrier is along the path whose top is the lowest found by ωB97M-V, though it may start from a minimum beside that path, and every method's highest free energy is on that same path, which needn't be the lowest by the other methods. These calculations missed their check against measurements. ωB97M-V's barriers are 13 kJ/mol (17%) off on average for molecules in water, and order 49 of 53 clearly different pairs rightly, but its differences are about as far off as the measured ones are large. Against films' etch rates it's 27 kJ/mol (30%) off for Si, Ge and their compounds, and 44 (54%) too low for metals' oxides. It orders only 24 of 35 clear pairs of films rightly, and wrongly makes nitride faster than silica in dilute HF, and Ge slower than Si in H₂O₂."], "members": [{"member": "SiH₃–GeH₃", "ωB97M-V": 52.4, "PBE0-D3(BJ)": 57.9, "r²SCAN-D4": 48.4, "LC-ωPBE-D3(BJ)": 66.0, "CCSD(T)": 57.7, "ωB97M-V in C-PCM": 48.7}, {"member": "SiH₂(OH)–GeH₃", "ωB97M-V": 22.2, "PBE0-D3(BJ)": 22.4, "r²SCAN-D4": 18.2, "LC-ωPBE-D3(BJ)": 26.3, "ωB97M-V in C-PCM": 19.8}, {"member": "SiH(OH)₂–GeH₃", "ωB97M-V": 21.7, "PBE0-D3(BJ)": 21.5, "r²SCAN-D4": 15.7, "LC-ωPBE-D3(BJ)": 28.3, "ωB97M-V in C-PCM": 15.1}, {"member": "Si(OH)₃–GeH₃", "ωB97M-V": 18.5, "PBE0-D3(BJ)": 19.5, "r²SCAN-D4": 14.3, "LC-ωPBE-D3(BJ)": 24.9, "ωB97M-V in C-PCM": 14.1}], "agreement": {"margin": 4.0, "all methods": {"on_each_member's_sign": {"agree": 4, "disagree": 0}, "on_each_pair's_order": {"agree": 3, "disagree": 0, "too_close_to_tell": 3}}, "PBE0-D3(BJ) against ωB97M-V": {"on_each_member's_sign": {"agree": 4, "disagree": 0}, "on_each_pair's_order": {"agree": 3, "disagree": 0, "too_close_to_tell": 3}, "mean_difference": 1.62, "mean_absolute_difference_as_percent_of_the_mean_size": 6.0, "mean_absolute_difference_in_changes_between_members_as_percent_of_their_mean_size": 17.5}, "r²SCAN-D4 against ωB97M-V": {"on_each_member's_sign": {"agree": 4, "disagree": 0}, "on_each_pair's_order": {"agree": 3, "disagree": 0, "too_close_to_tell": 3}, "mean_difference": -4.55, "mean_absolute_difference_as_percent_of_the_mean_size": 15.9, "mean_absolute_difference_in_changes_between_members_as_percent_of_their_mean_size": 6.1}, "LC-ωPBE-D3(BJ) against ωB97M-V": {"on_each_member's_sign": {"agree": 4, "disagree": 0}, "on_each_pair's_order": {"agree": 3, "disagree": 0, "too_close_to_tell": 3}, "mean_difference": 7.68, "mean_absolute_difference_as_percent_of_the_mean_size": 26.7, "mean_absolute_difference_in_changes_between_members_as_percent_of_their_mean_size": 28.1}, "ωB97M-V in C-PCM against ωB97M-V": {"on_each_member's_sign": {"agree": 4, "disagree": 0}, "on_each_pair's_order": {"agree": 3, "disagree": 0, "too_close_to_tell": 3}, "mean_difference": -4.27, "mean_absolute_difference_as_percent_of_the_mean_size": 14.9, "mean_absolute_difference_in_changes_between_members_as_percent_of_their_mean_size": 13.0}}}]}